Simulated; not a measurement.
{"title": "Electromigration barriers: the Si vacancy in NiSi", "crystal": {"formula": "NiSi", "structure": "MnP type", "space group": "Pnma (62)", "r²SCAN conventional cell's edges in Å, and its angles": [5.111, 3.344, 5.57, 90.0, 90.0, 90.0]}, "method": "Plane-wave PAW DFT in our DFT code, in a periodic cell of 96 sites, at the perfect crystal's lattice at 0 K, with no spin–orbit coupling or zero-point energy. The learned potential PET-MAD proposed the starting structures, and gives none of the values. Structures and vibrations are r²SCAN's, without spin, with 0.25 eV of Gaussian smearing and k-points about 0.22 Å⁻¹ apart. Energies are single points on an interpolated mesh that is three times as fine, extrapolated from 0.15 eV of smearing to none, each with a search for lower electronic and magnetic states at 0.32 Å⁻¹. PBEsol and RPBE take those structures, scaled to their own volumes of the crystal. The smooth cutoff's middle is 480 eV in r²SCAN and 360 eV in the others. Each energy is corrected to zero pressure, by r²SCAN's stress and bulk modulus. The vibrations of the saddle of hop 3 were run separately, in 8 minutes on an H100, and aren't among its listed runs.", "lab_check": "This method missed its lab check. The main method differed from the measured values of 12 energies of vacancies' formation and migration by 12% on average; 5 elements' activation energies of self-diffusion by 3% on average; 5 elements' diffusion coefficients at high temperatures by a factor of 6.9 on average (all too low); 7 tracers' activation energies in compounds by 27% on average (5 too high); and 4 tracers' diffusion coefficients in compounds by a factor of 110 on average (all too low). Those are in Al, Co, Cu, Mo, MoSi2, Ni2Si, Ni3Al, NiAl, TiAl and W, and we found no firm value for Ru, Rh or Ir. Only the compounds' tracers were outside our limits. Compounds were taken as exactly stoichiometric, though a slight excess of one element can move their energies by more than these misses.", "our_tests": "In r²SCAN, in five or six crystals of high symmetry, cells of over twice the size moved 24 single defects' formation energies by 2% on average (0.13 eV at most), and 10 vacancies' barriers by 2% (0.08 eV). One of those cells' 9 searches for an interstitial missed its lowest form, by 0.2 eV. Denser k-points moved such energies by under 1% on average, and prefactors by up to threefold. A second search, on another potential, repeated 20 of 20 defects' barriers, and VASP's single points differed on 13 by under 1% on average (0.04 eV at most). A search can still miss a lower form or route. ", "about": "As this defect travels it carries 1 Si atom the other way. A migration barrier is the highest saddle of the lowest route found on which the defect advances without end, over the lowest form that has the same atoms, which needn't lie on that route. How much it carries depends on its number too, so the activation energy adds its formation energy, with atoms taken from or given to the bulk. That is an effective energy at 300 °C, with the chemical potentials that the bulk's single defects set at the exact composition. Rates are from classical harmonic transition-state theory, with the forms in equilibrium with each other, and are poor for barriers under about 0.15 eV. All methods use r²SCAN's vibrations of all the free atoms, in which any mode under 1.0 THz counts as that, but for a saddle's unstable one. Diffusion is that of a walk on the listed hops. A hop with no prefactor of its own takes that of r²SCAN's limiting one, and a form with no vibrations of its own takes the entropy of r²SCAN's lowest. The walk's count of parallel paths can be threefold off. The temperatures stand for a working chip, an accelerated test and the hottest step in making its wiring, at zero pressure. The current's force isn't calculated here. Lengths are in Å, volumes in Å³, charges in e and moments in μB. Bader charges are rough, and are left out where the program found their basins unstable.", "search": {"about": "The potential tried hops of near atoms of either element into an empty site, and of two in a chain where one alone fell back. The defect had to stay within about 5 Å across, with at most three further misplaced atoms or empty sites. It sought no saddle over 7 eV. r²SCAN screened the likely hops by single points, and refined the lowest routes by climbing-image elastic bands.", "on the potential": {"forms": 29, "elastic bands": 126}, "in r²SCAN": {"single points": 8, "relaxations": 1, "elastic bands": 3}}, "effective formation energy of its lowest form, eV": {"r²SCAN": 1.39, "PBEsol": 1.57, "RPBE": 1.26, "spread": "0.31 eV, or 22% of their mean size"}, "supercell": [[0.0, 0.0, -11.1402], [0.0, 10.0322, -5.5701], [10.2218, 0.0, 5.5701]], "perfect crystal, in r²SCAN": {"Si": {"mean Bader charge": 0.53, "mean Bader volume": 11.7}, "Ni": {"mean Bader charge": -0.53, "mean Bader volume": 12.1}}, "forms, with energies over each method's lowest": [{"form": 1, "energy, eV": {"r²SCAN": 0.0, "PBEsol": 0.0, "RPBE": 0.0}, "in r²SCAN": {"parts": [{"part": "Si vacancy", "neighbours": {"Ni": "1 at 2.26, 2 at 2.36, 3 at 2.43", "Si": "2 at 2.53"}, "neighbours in the perfect cell": {"Ni": "1 at 2.26, 2 at 2.31, 1 at 2.36, 2 at 2.39", "Si": "2 at 2.65"}, "neighbours' mean Bader charges": {"Ni": -0.51, "Si": 0.53}}], "structure": {"elements, in order": "Si47Ni48", "positions": [[1.6277, 2.5025, -2.3616], [4.1843, 2.4955, -0.4629], [3.4153, 0.836, -3.3249], [0.9096, 0.836, -10.6776], [1.6054, 2.478, -7.8495], [4.1769, 2.4847, -6.0272], [3.4574, 0.836, -8.784], [0.9181, 4.1951, -10.6688], [1.6477, 5.8516, -7.889], [4.1935, 5.8528, -6.0391], [3.4599, 4.176, -8.8175], [0.9049, 4.1289, -5.0989], [1.6478, 5.8526, -13.4592], [4.1935, 5.8513, -11.6092], [3.4787, 4.1755, -3.2438], [0.905, 7.5753, -10.6689], [1.6277, 9.2017, -7.9316], [4.1843, 9.2087, -6.033], [3.4787, 7.5287, -8.8138], [0.9182, 7.5092, -5.0987], [1.6054, 9.2262, -13.4195], [4.1769, 9.2195, -11.5972], [3.4599, 7.5282, -3.2473], [6.0394, 0.836, -5.1097], [6.7568, 2.4956, -2.3244], [9.3968, 2.4461, -0.4287], [8.5855, 0.836, -3.2687], [6.0283, 0.836, 0.4438], [6.7604, 2.5012, -7.9014], [9.3174, 2.5197, -6.0441], [8.6115, 0.836, 2.3002], [6.0171, 4.1747, -5.11], [6.7528, 5.8419, -2.3099], [9.3067, 5.8331, -0.4471], [8.5837, 4.1843, -3.2477], [6.0336, 4.1681, 0.4615], [6.7528, 5.8622, -7.88], [9.3067, 5.8711, -6.0172], [8.5908, 4.1764, 2.3251], [6.017, 7.5295, -10.68], [6.7568, 9.2086, -7.8945], [9.3968, 9.2579, -5.9987], [8.5837, 7.5199, -8.8179], [6.0335, 7.536, -5.1086], [6.7604, 9.2029, -2.3313], [9.3173, 9.1844, -0.4739], [8.5906, 7.5278, -3.245], [0.0442, 0.836, -1.7377], [2.5218, 2.5624, -4.508], [5.083, 2.5028, -3.8384], [2.5835, 0.8361, -1.0632], [0.0107, 0.8361, -7.3552], [2.5101, 2.5008, -10.0741], [5.0692, 2.5011, -9.4093], [2.5827, 0.836, -6.6261], [0.0371, 4.1909, -7.3057], [2.5182, 5.8671, -10.0849], [5.0759, 5.8459, -9.4094], [2.5886, 4.1687, -6.6269], [0.0419, 4.2124, -12.8483], [2.5182, 5.8373, -4.5148], [5.076, 5.8582, -3.8394], [2.5919, 4.1715, -1.0522], [0.0419, 7.4918, -7.2782], [2.5218, 9.1421, -10.078], [5.083, 9.2014, -9.4084], [2.592, 7.5328, -6.6224], [0.037, 7.5134, -12.8758], [2.51, 9.2034, -4.504], [5.0691, 9.203, -3.8392], [2.5886, 7.5354, -12.197], [5.1216, 0.836, -1.7593], [7.6348, 2.5157, -4.5257], [10.1848, 2.5234, -3.853], [7.7248, 0.836, -1.0586], [5.1684, 0.836, -7.305], [7.6371, 2.503, 1.0439], [10.1318, 2.5341, 1.7623], [7.7189, 0.8359, -6.6289], [5.1519, 4.1722, -1.7283], [7.6222, 5.8582, -4.5126], [10.1837, 5.8736, -3.8351], [7.7228, 4.1495, -1.0514], [5.1484, 4.1701, -7.3028], [7.6222, 5.846, -10.0826], [10.1838, 5.8307, 1.7351], [7.7046, 4.1818, -6.6238], [5.1519, 7.532, -7.2985], [7.6347, 9.1885, -10.0957], [10.1849, 9.1809, -9.4231], [7.7226, 7.5547, -6.6215], [5.1484, 7.5341, -1.7326], [7.637, 9.2012, -4.5261], [10.1317, 9.17, -3.8079], [7.7045, 7.5224, -1.0536]]}}}], "hops, with energies likewise": [{"hop": 1, "from form": 1, "to form": 1, "moves": ["Si goes 2.42 Å, from Si's site to Si's site"], "saddle, eV": {"r²SCAN": 0.98, "PBEsol": 0.96, "RPBE": 0.89}, "r²SCAN Vineyard prefactor from form 1, THz": 20.0}, {"hop": 2, "from form": 1, "to form": 1, "moves": ["Si goes 3.23 Å, from Si's site to Si's site"], "saddle, eV": {"r²SCAN": 1.53, "PBEsol": 1.62, "RPBE": 1.43}, "r²SCAN Vineyard prefactor from form 1, THz": 8.4}, {"hop": 3, "from form": 1, "to form": 1, "moves": ["Si goes 3.03 Å, from Si's site to Si's site"], "saddle, eV": {"r²SCAN": 1.56, "PBEsol": 1.59, "RPBE": 1.44}, "r²SCAN Vineyard prefactor from form 1, THz": 27.0}], "directions": {"along a": {"the hops in one period of r²SCAN's route, each in some orientation and sense": [2, 1, 2, 1], "limiting hop": {"r²SCAN": 2, "PBEsol": 3, "RPBE": 2}, "migration barrier, eV": {"r²SCAN": 1.53, "PBEsol": 1.59, "RPBE": 1.43, "spread": "0.16 eV, or 11% of their mean size"}, "activation energy, with its formation, eV": {"r²SCAN": 2.92, "PBEsol": 3.16, "RPBE": 2.69, "spread": "0.48 eV, or 16% of their mean size"}, "r²SCAN migration volume": 4.8, "rates": {"r²SCAN unstable mode, i THz": 4.6, "r²SCAN Vineyard prefactor from form 1, in the fixed cell, THz": 8.4, "prefactor with thermal expansion, as used, THz": 65.0, "prefactor in a method with another limiting hop or lowest form, from r²SCAN's vibrations of those, with thermal expansion, as used, THz": {"PBEsol": 74.0}, "log10 of the passages over one such saddle each way, per second, over the number of defects in the lowest form": {"100 °C": {"r²SCAN": -6.8, "PBEsol": -7.6, "RPBE": -5.4, "spread": 2.2}, "300 °C": {"r²SCAN": 0.4, "PBEsol": -0.1, "RPBE": 1.3, "spread": 1.4}, "400 °C": {"r²SCAN": 2.4, "PBEsol": 2.0, "RPBE": 3.1, "spread": 1.1}}}, "log10 of the defect's own diffusion coefficient at 300 °C, in cm²/s": {"r²SCAN": -14.4, "PBEsol": -15.0, "RPBE": -13.5}, "limiting saddle, in r²SCAN": {"moving atoms": [{"element": "Si", "off the straight line": 0.55, "neighbours": {"Ni": "2 at 2.17, 1 at 2.19, 1 at 2.33", "Si": "1 at 2.30, 1 at 2.50"}, "Bader charge": 0.46, "Bader volume": 13.0}], "structure": {"elements, in order": "Si47Ni48", "positions": [[1.5053, 1.4625, -3.0453], [4.1567, 2.4836, -0.4911], [3.691, 0.8557, -3.4146], [0.9131, 0.847, -10.6722], [1.6074, 2.4805, -7.8668], [4.2207, 2.4987, -6.0806], [3.4553, 0.8352, -8.8028], [0.9307, 4.1881, -10.7207], [1.6497, 5.8497, -7.8861], [4.1884, 5.8584, -6.035], [3.4542, 4.1841, -8.8374], [0.9185, 4.1358, -5.1157], [1.6548, 5.8001, -13.4477], [4.1696, 5.8556, -11.6106], [3.4229, 4.1491, -3.2141], [0.9112, 7.5898, -10.653], [1.6095, 9.105, -7.8833], [4.1857, 9.2155, -6.0288], [3.4665, 7.5481, -8.81], [0.9087, 7.4975, -5.0808], [1.5977, 9.2271, -13.4165], [4.1621, 9.21, -11.5984], [3.4435, 7.5224, -3.2427], [6.0422, 0.8428, -5.1084], [6.7792, 2.5163, -2.3237], [9.3596, 2.4701, -0.4494], [8.5885, 0.8439, -3.2803], [6.0292, 0.844, 0.4569], [6.7319, 2.5139, -7.8906], [9.3284, 2.5523, -6.0677], [8.5425, 0.8593, 2.2973], [6.0283, 4.2132, -5.1306], [6.7402, 5.845, -2.3251], [9.3059, 5.8284, -0.4424], [8.5828, 4.1971, -3.2516], [6.0093, 4.1814, 0.4535], [6.7494, 5.8823, -7.8892], [9.3051, 5.8775, -6.0096], [8.5475, 4.2131, 2.3419], [6.0136, 7.5128, -10.7074], [6.7756, 9.1943, -7.8874], [9.4055, 9.2592, -6.0068], [8.5954, 7.5134, -8.8135], [6.0271, 7.5339, -5.1066], [6.7552, 9.1854, -2.3366], [9.2939, 9.1516, -0.4491], [8.6026, 7.5354, -3.2533], [-0.0579, 0.806, -1.6939], [2.5692, 2.5765, -4.597], [5.1247, 2.5702, -3.8568], [2.5715, 0.7919, -1.0873], [0.0051, 0.8502, -7.3583], [2.5031, 2.5023, -10.0962], [5.0575, 2.5092, -9.417], [2.596, 0.8412, -6.6519], [0.0383, 4.1963, -7.3125], [2.5081, 5.8873, -10.0645], [5.0632, 5.8645, -9.4149], [2.5981, 4.1682, -6.6431], [0.0058, 4.2702, -12.8494], [2.5171, 5.8427, -4.515], [5.0565, 5.8457, -3.8404], [2.6492, 4.1965, -1.0266], [0.0297, 7.4822, -7.2761], [2.5106, 9.2171, -10.0499], [5.1062, 9.1555, -9.4129], [2.5968, 7.5251, -6.5979], [0.0461, 7.4962, -12.8703], [2.5023, 9.195, -4.5017], [5.0623, 9.1972, -3.8399], [2.578, 7.5322, -12.191], [5.1746, 0.836, -1.7377], [7.643, 2.5249, -4.5356], [10.1789, 2.5422, -3.856], [7.7252, 0.8349, -1.0627], [5.1677, 0.8141, -7.3113], [7.6059, 2.5293, 1.043], [10.0607, 2.5993, 1.7345], [7.6989, 0.8306, -6.6346], [5.1477, 4.1785, -1.7338], [7.6251, 5.8755, -4.5163], [10.191, 5.8627, -3.8431], [7.7097, 4.1725, -1.0514], [5.1445, 4.2042, -7.3232], [7.6097, 5.8603, -10.0915], [10.1875, 5.8041, 1.7348], [7.6915, 4.1993, -6.6268], [5.1515, 7.5353, -7.2958], [7.6207, 9.1822, -10.0869], [10.1803, 9.1806, -9.4184], [7.7281, 7.5575, -6.6124], [5.136, 7.5294, -1.7415], [7.6417, 9.2024, -4.5305], [10.1461, 9.2266, -3.7991], [7.6994, 7.5132, -1.0623]]}}}, "along b": {"the hops in one period of r²SCAN's route, each in some orientation and sense": [1, 1], "limiting hop": {"r²SCAN": 1, "PBEsol": 1, "RPBE": 1}, "migration barrier, eV": {"r²SCAN": 0.98, "PBEsol": 0.96, "RPBE": 0.89, "spread": "0.08 eV, or 9% of their mean size"}, "activation energy, with its formation, eV": {"r²SCAN": 2.37, "PBEsol": 2.54, "RPBE": 2.16, "spread": "0.38 eV, or 16% of their mean size"}, "r²SCAN migration volume": 0.4, "rates": {"r²SCAN unstable mode, i THz": 4.1, "r²SCAN Vineyard prefactor from form 1, in the fixed cell, THz": 20.0, "prefactor with thermal expansion, as used, THz": 24.0, "log10 of the passages over one such saddle each way, per second, over the number of defects in the lowest form": {"100 °C": {"r²SCAN": 0.2, "PBEsol": 0.4, "RPBE": 1.3, "spread": 1.1}, "300 °C": {"r²SCAN": 4.8, "PBEsol": 4.9, "RPBE": 5.5, "spread": 0.7}, "400 °C": {"r²SCAN": 6.0, "PBEsol": 6.2, "RPBE": 6.7, "spread": 0.7}}}, "log10 of the defect's own diffusion coefficient at 300 °C, in cm²/s": {"r²SCAN": -10.8, "PBEsol": -10.6, "RPBE": -10.0}, "limiting saddle, in r²SCAN": {"moving atoms": [{"element": "Si", "off the straight line": 0.39, "neighbours": {"Ni": "1 at 2.13, 1 at 2.15, 2 at 2.59, 1 at 2.69", "Si": "1 at 2.46, 1 at 2.67"}, "Bader charge": 0.63, "Bader volume": 13.7}], "structure": {"elements, in order": "Si47Ni48", "positions": [[1.6208, 2.5191, -2.3565], [4.2064, 2.496, -0.4634], [3.4142, 0.8469, -3.2993], [0.9031, 0.8557, -10.6777], [1.6492, 2.5163, -7.8919], [4.1568, 2.4683, -6.034], [3.4528, 0.8343, -8.7906], [0.9161, 4.1969, -10.6916], [1.6497, 5.8387, -7.8786], [4.2042, 5.857, -6.0333], [3.4802, 4.1726, -8.8191], [0.9054, 4.1321, -5.1051], [1.6272, 5.8743, -13.4467], [4.1982, 5.8639, -11.6133], [3.4789, 4.1823, -3.2432], [0.9022, 7.4623, -10.6358], [1.649, 9.2012, -7.8639], [4.1879, 9.2134, -6.0369], [3.4583, 7.5495, -8.8234], [0.9064, 7.5038, -5.0981], [1.6269, 9.2096, -13.5139], [4.164, 9.2316, -11.5655], [3.4681, 7.5335, -3.2556], [6.037, 0.8267, -5.1094], [6.7505, 2.4947, -2.3244], [9.3733, 2.459, -0.4287], [8.5498, 0.8438, -3.282], [6.0707, 0.8055, 0.4295], [6.7662, 2.4978, -7.8904], [9.3027, 2.5345, -6.0496], [8.6407, 0.8173, 2.286], [6.0075, 4.1805, -5.1043], [6.7452, 5.8517, -2.3068], [9.2993, 5.8276, -0.4464], [8.5625, 4.1832, -3.2449], [6.0365, 4.1718, 0.4757], [6.7363, 5.8643, -7.8874], [9.303, 5.9156, -6.0317], [8.5731, 4.1938, 2.3301], [6.0102, 7.5443, -10.6729], [6.7878, 9.2017, -7.8392], [10.4324, 9.7213, -5.7371], [8.6024, 7.5356, -8.7679], [6.0458, 7.5614, -5.108], [6.7754, 9.2094, -2.3553], [9.3119, 9.1877, -0.4811], [8.5771, 7.5111, -3.24], [0.0427, 0.8547, -1.7213], [2.5205, 2.5633, -4.5037], [5.0764, 2.4995, -3.8411], [2.5847, 0.8581, -1.052], [0.0382, 0.9448, -7.454], [2.5242, 2.5103, -10.0855], [5.0862, 2.4795, -9.4128], [2.5043, 0.7933, -6.6088], [0.0322, 4.1696, -7.3044], [2.5278, 5.8539, -10.0815], [5.069, 5.8574, -9.4121], [2.598, 4.1734, -6.6185], [0.0349, 4.2304, -12.8497], [2.5152, 5.842, -4.5111], [5.0717, 5.8712, -3.8364], [2.6011, 4.1806, -1.0554], [0.037, 7.4773, -7.2668], [2.4337, 9.1979, -10.0918], [5.0812, 9.2089, -9.3836], [2.5931, 7.5161, -6.6147], [0.0732, 7.6175, -12.8191], [2.5048, 9.2045, -4.5336], [5.0648, 9.2146, -3.8365], [2.591, 7.5442, -12.1944], [5.1229, 0.835, -1.7595], [7.6184, 2.5253, -4.5353], [10.1801, 2.551, -3.8717], [7.7486, 0.8678, -1.0764], [5.1534, 0.8264, -7.3031], [7.6399, 2.4916, 1.0552], [10.1219, 2.5691, 1.7727], [7.7171, 0.8311, -6.6291], [5.1518, 4.1792, -1.7263], [7.6168, 5.8644, -4.5119], [10.1767, 5.8318, -3.8107], [7.7101, 4.1558, -1.0488], [5.148, 4.1604, -7.2974], [7.6221, 5.8722, -10.0759], [10.1805, 5.8294, 1.7405], [7.6954, 4.1999, -6.6227], [5.1349, 7.5388, -7.3016], [7.6343, 9.1753, -10.0911], [10.1673, 9.1975, -9.4346], [7.6948, 7.4914, -6.6306], [5.1441, 7.5579, -1.7252], [7.6831, 9.1929, -4.5194], [10.1592, 9.1113, -3.6916], [7.6958, 7.5269, -1.0523]]}}}, "along c": {"the hops in one period of r²SCAN's route, each in some orientation and sense": [2, 2], "limiting hop": {"r²SCAN": 2, "PBEsol": 3, "RPBE": 2}, "energies and rates": "the same as along a", "log10 of the defect's own diffusion coefficient at 300 °C, in cm²/s": {"r²SCAN": -14.3, "PBEsol": -14.9, "RPBE": -13.4}}}, "for reference, copper's vacancy, calculated alike": {"migration barrier, eV": {"r²SCAN": 0.81, "PBEsol": 0.82, "RPBE": 0.69}, "activation energy, with its formation, eV": {"r²SCAN": 1.96, "PBEsol": 2.07, "RPBE": 1.68}}, "run_times": ["r²SCAN relaxation of the crystal, and its stresses in each functional, in our DFT code (8 atoms): 118 s on 16 vCPUs (AMD EPYC).", "r²SCAN relaxation in our DFT code, 2 runs (95 to 96 atoms): 10 s each on one H200.", "r²SCAN single point, with a search for lower electronic states, in our DFT code, 5 runs (95 to 96 atoms): 18 to 26 s each on one H200.", "PBEsol single point, with a search for lower electronic states, in our DFT code, 5 runs (95 to 96 atoms): 13 to 18 s each on one H200.", "RPBE single point, with a search for lower electronic states, in our DFT code, 5 runs (95 to 96 atoms): 13 to 28 s each on one H200.", "r²SCAN vibrations in our DFT code, 5 runs (95 to 96 atoms): 21 to 758 s each on one H200.", "search for forms and paths on a learned potential (95 atoms): 847 s on 16 vCPUs (AMD EPYC).", "r²SCAN single points on proposed structures in our DFT code, 2 runs (95 atoms): 12 to 15 s each on one H200.", "r²SCAN climbing-image elastic band in our DFT code, 3 runs (95 atoms): 26 to 30 s each on one H200."]}